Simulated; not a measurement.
{"property": "local vibrational modes of a defect", "host": "wurtzite GaN", "formula": "GaN", "defect": "Li on a site of Ga paired with Si on a site of Ga", "symbol": "Li_Ga–Si_Ga", "charge": "0", "space_group_of_the_host": "P6_3mc", "series": ["Local modes of Si on a site of Ga paired with another defect, in wurtzite GaN", "Local modes of Li_Ga–Si_Ga in wurtzite GaN, by charge", "Local modes of Li_Ga–Si_Ga(0) across hosts"], "method": "Every value is calculated by DFT, and not measured, in the plane-wave PAW program VASP 6.6.1, and is in the meta-GGA r²SCAN unless it's under another method's name. The cell has 72 sites, on the lattice of r²SCAN in our DFT code, with one mean-value k-point, a cutoff of 500 eV and the PAW files Ga_d_GW, Li_sv_GW, N_GW_new and Si. Each run began with a rough one in PBEsol. The form and spin that it starts from were the lowest at this charge in HSE06, in a search of many sites, shapes and spins in our DFT code, on an earlier build, in which this charge is stable for some Fermi levels. That leaves out states whose carrier spreads into the host's bands. Such a search misses a lower form in about 4% of cases. r²SCAN relaxed that start, and moved each light atom (Si#2 and Li#1) by ±0.02 Å along three axes. The other force constants began as the perfect supercell's in r²SCAN, with guessed springs for new bonds. Those that a local mode needs were then calculated, by further moves along it, until at least 95% of it lay along calculated moves. That analysis is by our own code. To compare methods, the screened hybrid HSE06 and the GGAs PBEsol and RPBE were each set to relax the defect in that cell, and to move it there along the highest of those modes, up to three (only the highest of a degenerate set), allowing for a small change in their shape. All keep that one lattice. Each method's own would change its values. There is no dispersion term, spin–orbit coupling, temperature or zero-point expansion of the lattice.", "lab_check": "For modes of heavier atoms, r²SCAN passed a check against 45 measured lines in semiconductors, with none in an oxide. It found no mode for one. Its harmonic values of the rest were 2.0% off on average and 9% at worst, and its changes between defects in one host were 8% off, with the right sign in 269 of the 270 that were over 3%. HSE06 was about 2% off, and PBEsol and RPBE 3 to 4% too low. Over both H and heavier atoms, 45 isotope shifts were 4.6% off. Most of the measured lines were read in abstracts, reviews and tables, and no mode in a gap of the host's bands was among them.", "known_error": "In 95 defects in oxides, nitrides and other crystals with wide gaps, a cell of about twice this size changed local modes by 0.5% on average and 2.6% at most, but for one that relaxed otherwise. A 2×2×2 k-mesh changed those of about 120 defects by 0.2% on average and 3% at most. Harder PAW files at 950 eV changed 115 defects' modes by 0.5% on average and 7% at most. Moving every atom changed three defects' by at most 0.2%. A mode near a band's edge can count as local in one cell and not in another, and one can be missed if it's weakly localised, above all in a gap, or if it lies mostly on a displaced neighbour. Under 1,000 cm⁻¹ HSE06's values, which come from its forces, are now and then rough. ", "definitions": "A local mode here lies outside the perfect crystal's phonon bands (over 1% above their top, or in a gap and 2.5% clear of them), and has at least 30% of its kinetic energy on the light atoms and their neighbours. The defect's other atoms may have modes of their own, which are given apart, and only where they were calculated and lie over 2% above the bands. The point group is that of the atoms within about 3 Å of the defect, to 0.05 Å. Modes that it makes degenerate are given as one, at their mean, since the cell's shape and its k-points can split them, and can lower the point group too. Wavenumbers are harmonic unless they're called anharmonic, and are for each element's commonest isotope. Whether a mode shows in infrared absorption or Raman scattering isn't calculated. A light atom's force constants and own wavenumbers are with every other atom held, along its three principal axes, and aren't lines of a spectrum. Its quartiles are those of the wavenumbers among which its kinetic energy along that axis is shared once all atoms move. Inside the host's bands these are rough, since they rest mostly on the perfect crystal's force constants, and are no sharp lines. A small v is a vacancy.", "notes": ["HSE06 has no values, as by our test it relaxed to another structure, or put the unpaired electrons elsewhere.", "PBEsol has no values, as by our test it relaxed to another structure, or put the unpaired electrons elsewhere.", "RPBE has no values, as by our test it relaxed to another structure, or put the unpaired electrons elsewhere."], "structure_in_r²SCAN": {"shape": "One Li lies on a 4-fold site of Ga, with 4 N at 1.97 to 2.29 Å. One Si lies on a 4-fold site of Ga, with 4 N at 1.73 to 1.79 Å. Those two atoms are 3.02 Å apart.", "point_group": "Cs", "atoms_Å": {"Li#1": "0.000 0.000 0.000", "Si#2": "-1.583 -0.915 -2.401", "N#3": "-1.662 -0.960 -0.677", "N#4": "-3.027 -0.061 -3.030", "N#5": "-1.561 -2.594 -3.029", "N#6": "-0.122 -0.069 -3.007", "N#7": "0.022 1.914 -0.454", "N#8": "1.669 -0.942 -0.457", "N#9": "0.047 0.022 2.288", "Ga#10": "0.034 1.892 2.755"}, "largest_force_left_eV/Å": 0.005}, "electrons_in_r²SCAN": {"net_spin_μB": 1, "moments_in_the_atoms'_spheres_μB": {"N#7": 0.05, "N#8": 0.07, "N#9": 0.44}, "least_gap_within_one_spin_at_the_k_point_eV": 0.48, "energies_of_other_net_spins_above_it_unrelaxed_eV": {"3 μB": 3.52}}, "top_of_the_host's_phonon_bands_in_r²SCAN": "742 cm⁻¹, from the force constants of a perfect cell of 156 sites. Those lack the long-range field of the longest longitudinal optical waves, which may lie higher, or in a gap. Without that field a gap among the optical bands can also close, and a mode in it then isn't listed.", "local_modes": [{"r²SCAN_wavenumber_cm⁻¹": 855, "degeneracy": 1, "lies": "15% above the host's phonon bands", "motion": "It mainly stretches N#3–Si#2.", "shares_of_its_kinetic_energy": {"N#3": 0.71, "Si#2": 0.23}, "moves_for_a_longest_of_1": {"Si#2": "0.04 0.02 -0.40", "N#3": "-0.18 -0.10 0.98"}, "changes_of_bonds_with_those_moves": {"Si#2–N#3": 1.39, "Si#2–N#6": -0.16, "Li#1–N#3": -0.12}, "direction_of_Si#2's_move": "6° from the c axis", "isotopes_in_r²SCAN": [{"change": "³⁰Si in place of ²⁸Si at Si#2", "wavenumber_cm⁻¹": 849, "shift_cm⁻¹": -6.4}, {"change": "¹⁵N in place of ¹⁴N at N#3", "wavenumber_cm⁻¹": 835, "shift_cm⁻¹": -20.0}]}, {"r²SCAN_wavenumber_cm⁻¹": 767, "degeneracy": 1, "lies": "3% above the host's phonon bands, but so near them that the longest longitudinal optical waves, which the cell lacks, may reach it", "motion": "It's mostly a motion of other atoms, with under a tenth of its kinetic energy on Si#2 and Li#1.", "shares_of_its_kinetic_energy": {"N#4": 0.3, "N#5": 0.25, "N#6": 0.1, "Si#2": 0.08, "N#8": 0.05, "N#7": 0.04}, "moves_for_a_longest_of_1": {"Li#1": "-0.16 -0.09 -0.09", "Si#2": "0.13 0.04 0.32", "N#3": "-0.06 -0.04 0.22", "N#4": "-0.77 0.43 -0.48", "N#5": "-0.02 -0.79 -0.45", "N#6": "0.43 0.26 -0.30", "N#7": "0.29 0.13 0.16", "N#8": "0.29 0.17 0.22", "N#9": "0.07 0.03 0.02"}, "changes_of_bonds_with_those_moves": {"Si#2–N#4": 1.19, "Si#2–N#6": 0.56, "Si#2–N#5": 1.05, "Li#1–N#7": 0.16, "Li#1–N#8": 0.19, "Li#1–N#3": -0.21, "Li#1–N#9": 0.12}, "isotopes_in_r²SCAN": [{"change": "³⁰Si in place of ²⁸Si at Si#2", "wavenumber_cm⁻¹": 765, "shift_cm⁻¹": -1.9}]}, {"r²SCAN_wavenumber_cm⁻¹": 764, "degeneracy": 1, "lies": "3% above the host's phonon bands, but so near them that the longest longitudinal optical waves, which the cell lacks, may reach it", "shares_of_its_kinetic_energy": {"N#5": 0.24, "Si#2": 0.22, "N#4": 0.22}, "moves_for_a_longest_of_1": {"Si#2": "-0.37 0.58 0.01", "N#3": "0.11 -0.21 0.03", "N#4": "0.73 -0.51 0.35", "N#5": "0.08 -0.92 -0.37", "N#6": "0.14 -0.07 -0.03", "N#7": "0.20 0.03 0.07", "N#8": "-0.10 0.01 -0.17"}, "changes_of_bonds_with_those_moves": {"Si#2–N#4": -1.52, "Si#2–N#6": 0.12, "Si#2–N#5": 1.55}, "direction_of_Si#2's_move": "89° from the c axis", "isotopes_in_r²SCAN": [{"change": "³⁰Si in place of ²⁸Si at Si#2", "wavenumber_cm⁻¹": 759, "shift_cm⁻¹": -5.5}]}, {"r²SCAN_wavenumber_cm⁻¹": 756, "degeneracy": 1, "lies": "2% above the host's phonon bands, but so near them that the longest longitudinal optical waves, which the cell lacks, may reach it", "motion": "It mainly stretches N#6–Si#2.", "shares_of_its_kinetic_energy": {"N#6": 0.37, "Si#2": 0.18, "N#8": 0.06, "N#7": 0.04, "N#5": 0.04, "N#4": 0.02}, "moves_for_a_longest_of_1": {"Li#1": "-0.05 -0.04 0.01", "Si#2": "-0.41 -0.27 0.03", "N#3": "0.01 0.04 0.11", "N#4": "0.23 -0.03 0.07", "N#5": "0.08 0.29 0.10", "N#6": "0.81 0.48 -0.34", "N#7": "0.24 -0.09 -0.20", "N#8": "0.06 0.31 -0.22"}, "changes_of_bonds_with_those_moves": {"Si#2–N#4": -0.41, "Si#2–N#6": 1.47, "Si#2–N#5": -0.55, "Li#1–N#3": -0.13}, "isotopes_in_r²SCAN": [{"change": "³⁰Si in place of ²⁸Si at Si#2", "wavenumber_cm⁻¹": 752, "shift_cm⁻¹": -4.4}, {"change": "¹⁵N in place of ¹⁴N at N#6", "no_value": "It then mixes with other modes, or no longer counts as local."}]}, {"r²SCAN_wavenumber_cm⁻¹": 486, "degeneracy": 1, "lies": "in the gap between the host's phonon bands, from 342 to 538 cm⁻¹", "motion": "It's mostly a motion of other atoms, with under a tenth of its kinetic energy on Si#2 and Li#1.", "shares_of_its_kinetic_energy": {"N#3": 0.42, "N#6": 0.17, "N#8": 0.08, "N#7": 0.07, "Li#1": 0.05, "N#4": 0.03, "Si#2": 0.03, "N#5": 0.03}, "moves_for_a_longest_of_1": {"Li#1": "0.37 0.21 0.19", "Si#2": "0.09 0.05 0.16", "N#3": "-0.86 -0.50 -0.07", "N#4": "0.22 0.15 -0.01", "N#5": "0.22 0.12 -0.01", "N#6": "0.21 0.12 0.59", "N#7": "0.01 0.39 -0.14", "N#8": "0.34 -0.21 -0.16", "N#9": "0.00 0.01 0.11"}, "changes_of_bonds_with_those_moves": {"Si#2–N#3": -0.17, "Li#1–N#7": 0.24, "Li#1–N#8": 0.25, "Li#1–N#3": 1.43}, "isotopes_in_r²SCAN": [{"change": "³⁰Si in place of ²⁸Si at Si#2", "wavenumber_cm⁻¹": 485, "shift_cm⁻¹": -0.5}, {"change": "⁶Li in place of ⁷Li at Li#1", "wavenumber_cm⁻¹": 487, "shift_cm⁻¹": 1.7}, {"change": "¹⁵N in place of ¹⁴N at N#3", "wavenumber_cm⁻¹": 479, "shift_cm⁻¹": -6.9}]}, {"r²SCAN_wavenumber_cm⁻¹": 438, "degeneracy": 1, "lies": "in the gap between the host's phonon bands, from 342 to 538 cm⁻¹", "shares_of_its_kinetic_energy": {"Li#1": 0.32, "Si#2": 0.15, "N#7": 0.09, "N#8": 0.08, "N#3": 0.07, "N#4": 0.03, "N#5": 0.03, "N#6": 0.02}, "moves_for_a_longest_of_1": {"Li#1": "0.85 0.48 0.23", "Si#2": "-0.08 -0.04 -0.33", "N#3": "0.21 0.13 -0.20", "N#4": "-0.11 -0.01 -0.17", "N#5": "-0.06 -0.09 -0.17", "N#6": "-0.03 -0.01 -0.19", "N#7": "0.03 0.33 -0.15", "N#8": "0.29 -0.13 -0.15", "N#9": "-0.01 0.00 0.12"}, "changes_of_bonds_with_those_moves": {"Si#2–N#3": 0.1, "Li#1–N#3": 0.83, "Li#1–N#9": -0.14}, "direction_of_Li#1's_move": "76° from the c axis", "isotopes_in_r²SCAN": [{"change": "³⁰Si in place of ²⁸Si at Si#2", "wavenumber_cm⁻¹": 436, "shift_cm⁻¹": -2.2}, {"change": "⁶Li in place of ⁷Li at Li#1", "wavenumber_cm⁻¹": 447, "shift_cm⁻¹": 9.3}]}, {"r²SCAN_wavenumber_cm⁻¹": 405, "degeneracy": 1, "lies": "in the gap between the host's phonon bands, from 342 to 538 cm⁻¹", "shares_of_its_kinetic_energy": {"Si#2": 0.4, "N#6": 0.12, "N#4": 0.06, "N#5": 0.05, "N#9": 0.05, "N#3": 0.03, "Li#1": 0.02}, "moves_for_a_longest_of_1": {"Li#1": "-0.39 -0.17 -0.24", "Si#2": "0.80 0.40 -0.44", "N#3": "0.06 0.03 -0.38", "N#4": "0.45 0.16 -0.20", "N#5": "0.40 0.24 -0.20", "N#6": "0.65 0.35 -0.26", "N#7": "-0.01 -0.12 0.02", "N#8": "-0.17 0.06 0.05", "N#9": "-0.03 -0.01 0.48", "Ga#10": "0.01 -0.02 -0.05"}, "changes_of_bonds_with_those_moves": {"Si#2–N#3": 0.1, "Si#2–N#6": -0.21, "Li#1–N#3": -0.41, "Li#1–N#9": 0.73}, "direction_of_Si#2's_move": "64° from the c axis", "isotopes_in_r²SCAN": [{"change": "³⁰Si in place of ²⁸Si at Si#2", "wavenumber_cm⁻¹": 399, "shift_cm⁻¹": -6.5}, {"change": "⁶Li in place of ⁷Li at Li#1", "wavenumber_cm⁻¹": 406, "shift_cm⁻¹": 0.6}, {"change": "¹⁵N in place of ¹⁴N at N#6", "wavenumber_cm⁻¹": 404, "shift_cm⁻¹": -1.6}]}, {"r²SCAN_wavenumber_cm⁻¹": 402, "degeneracy": 1, "lies": "in the gap between the host's phonon bands, from 342 to 538 cm⁻¹", "motion": "It's mostly a motion of other atoms, with under a tenth of its kinetic energy on Si#2 and Li#1.", "shares_of_its_kinetic_energy": {"N#9": 0.65, "Ga#10": 0.06, "Si#2": 0.03}, "moves_for_a_longest_of_1": {"Li#1": "-0.10 0.07 0.14", "Si#2": "-0.13 -0.08 0.02", "N#3": "-0.05 -0.02 0.03", "N#4": "-0.08 -0.03 0.02", "N#5": "-0.06 -0.07 0.03", "N#6": "-0.11 -0.06 0.04", "N#8": "-0.12 0.07 0.08", "N#9": "-0.04 -0.01 1.00", "Ga#10": "0.00 -0.11 -0.08"}, "changes_of_bonds_with_those_moves": {"Li#1–N#9": 0.86}, "isotopes_in_r²SCAN": [{"change": "³⁰Si in place of ²⁸Si at Si#2", "no_value": "It then mixes with other modes, or no longer counts as local."}, {"change": "¹⁵N in place of ¹⁴N at N#9", "wavenumber_cm⁻¹": 393, "shift_cm⁻¹": -9.3}]}, {"r²SCAN_wavenumber_cm⁻¹": 400, "degeneracy": 1, "lies": "in the gap between the host's phonon bands, from 342 to 538 cm⁻¹", "shares_of_its_kinetic_energy": {"Si#2": 0.42, "N#5": 0.1, "N#4": 0.1, "N#6": 0.07}, "moves_for_a_longest_of_1": {"Li#1": "0.00 -0.07 0.00", "Si#2": "-0.47 0.88 -0.02", "N#3": "-0.12 0.22 -0.02", "N#4": "-0.43 0.55 -0.05", "N#5": "-0.22 0.66 0.03", "N#6": "-0.26 0.51 -0.02", "N#7": "0.01 -0.04 0.06", "N#8": "-0.01 -0.01 -0.06"}, "changes_of_bonds_with_those_moves": {"Si#2–N#4": -0.18, "Si#2–N#5": 0.19}, "direction_of_Si#2's_move": "89° from the c axis", "isotopes_in_r²SCAN": [{"change": "³⁰Si in place of ²⁸Si at Si#2", "wavenumber_cm⁻¹": 394, "shift_cm⁻¹": -5.9}]}, {"r²SCAN_wavenumber_cm⁻¹": 399, "degeneracy": 1, "lies": "in the gap between the host's phonon bands, from 342 to 538 cm⁻¹", "shares_of_its_kinetic_energy": {"Li#1": 0.32, "N#7": 0.18, "N#8": 0.16}, "moves_for_a_longest_of_1": {"Li#1": "0.46 -0.88 0.11", "N#3": "0.00 -0.05 -0.02", "N#7": "0.01 -0.49 0.21", "N#8": "0.39 -0.24 -0.20", "N#9": "-0.02 0.03 0.10"}, "changes_of_bonds_with_those_moves": {"Li#1–N#7": 0.36, "Li#1–N#8": -0.3}, "direction_of_Li#1's_move": "84° from the c axis", "isotopes_in_r²SCAN": [{"change": "⁶Li in place of ⁷Li at Li#1", "wavenumber_cm⁻¹": 408, "shift_cm⁻¹": 9.1}]}, {"r²SCAN_wavenumber_cm⁻¹": 358, "degeneracy": 1, "lies": "in the gap between the host's phonon bands, from 342 to 538 cm⁻¹", "shares_of_its_kinetic_energy": {"Li#1": 0.33, "N#3": 0.14, "Si#2": 0.11}, "moves_for_a_longest_of_1": {"Li#1": "0.42 0.13 -0.90", "Si#2": "0.12 0.08 0.24", "N#3": "0.33 0.19 0.27", "N#4": "0.09 -0.02 0.12", "N#5": "0.03 0.08 0.12", "N#6": "0.06 0.05 0.09", "N#8": "0.08 -0.04 -0.04", "N#9": "-0.02 0.00 0.16", "Ga#10": "0.01 -0.07 0.01"}, "changes_of_bonds_with_those_moves": {"Li#1–N#7": -0.29, "Li#1–N#8": -0.4, "Li#1–N#3": -0.34, "Li#1–N#9": 1.05}, "direction_of_Li#1's_move": "26° from the c axis", "isotopes_in_r²SCAN": [{"change": "³⁰Si in place of ²⁸Si at Si#2", "wavenumber_cm⁻¹": 357, "shift_cm⁻¹": -1.3}, {"change": "⁶Li in place of ⁷Li at Li#1", "wavenumber_cm⁻¹": 370, "shift_cm⁻¹": 11.5}, {"change": "¹⁵N in place of ¹⁴N at N#3", "wavenumber_cm⁻¹": 356, "shift_cm⁻¹": -1.8}]}], "light_atoms_in_r²SCAN": [{"atom": "Si#2", "neighbours_Å": {"N#3": 1.726, "N#4": 1.792, "N#6": 1.793, "N#5": 1.793}, "principal_axes": [{"axis": "-0.13 -0.08 0.99", "force_constant_eV/Å²": 34.3, "own_wavenumber_cm⁻¹": 578, "quartiles_cm⁻¹": [360, 440, 770]}, {"axis": "-0.56 0.83 -0.01", "force_constant_eV/Å²": 28.7, "own_wavenumber_cm⁻¹": 528, "quartiles_cm⁻¹": [400, 400, 670]}, {"axis": "0.82 0.55 0.15", "force_constant_eV/Å²": 27.5, "own_wavenumber_cm⁻¹": 517, "quartiles_cm⁻¹": [360, 410, 650]}]}, {"atom": "Li#1", "neighbours_Å": {"N#7": 1.968, "N#8": 1.971, "N#3": 2.035, "N#9": 2.289}, "principal_axes": [{"axis": "0.44 -0.90 0.03", "force_constant_eV/Å²": 6.44, "own_wavenumber_cm⁻¹": 499, "quartiles_cm⁻¹": [400, 560, 560]}, {"axis": "-0.90 -0.44 -0.03", "force_constant_eV/Å²": 5.8, "own_wavenumber_cm⁻¹": 474, "quartiles_cm⁻¹": [440, 490, 530]}, {"axis": "-0.04 0.02 1.00", "force_constant_eV/Å²": 2.65, "own_wavenumber_cm⁻¹": 320, "quartiles_cm⁻¹": [300, 310, 360]}]}], "bonds_by_method_Å": {"mean from Si#2 to N#3, N#4, N#6 and N#5": {"r²SCAN": 1.776}, "mean from Li#1 to N#7, N#8 and N#3": {"r²SCAN": 1.991}}, "host_crystal": {"primitive_cell_Å": ["3.1839 0.0000 0.0000", "-1.5920 2.7574 0.0000", "0.0000 0.0000 5.1846"], "supercell_matrices": {"72 sites": [[-2, 1, 1], [2, -1, 1], [3, 3, 1]]}}, "run_times": ["r²SCAN relaxation, force constants and local modes, in VASP, in the small cell (72 atoms): 17,440 s on 16 vCPUs (Intel Xeon).", "HSE06 relaxation and displacements, in VASP, in the small cell (72 atoms): 9,082 s on 32 vCPUs (AMD EPYC).", "PBEsol relaxation and displacements, in VASP, in the small cell (72 atoms): 2,177 s on 16 vCPUs (Intel Xeon).", "RPBE relaxation and displacements, in VASP, in the small cell (72 atoms): 3,113 s on 16 vCPUs (AMD EPYC).", "r²SCAN single point at another spin, in VASP, in the small cell (72 atoms): 315 s on 16 vCPUs (Intel Xeon)."]}